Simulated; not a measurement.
{"series": "Adsorption of HfCl4 on α-Al₂O₃(0001), beyond DFT", "what_changes": "how the surface is ended", "about": "These values are gathered from the members' own records, and the series may have further members that aren't given here. A pair of members is compared in the methods that have both. The methods disagree on it if two put it in opposite orders, each by more than any stated margin, and it's otherwise too close to tell if one is within that margin. Signs are counted likewise. A percentage is null where the mean size is within the margin. Agreement between methods doesn't show that they're right.", "quantities": [{"quantity": "adsorption energy, in eV", "methods_and_checks": ["Plane-wave PAW DFT, with one adsorbate in a periodic slab's cell. A learned potential proposed the poses, r²SCAN+rVV10 relaxed the best, and the other functionals took its lowest structure, which they relaxed again on metals and left as it was elsewhere, so another form may be lower in them. Each value is for the lowest structure found in which the adsorbate stays whole, counted from the clean slab and the free adsorbate, and is negative for binding. A member that reacted in every start, or in effect in its lowest structure, is missing. Reactions weren't searched for and no barrier was calculated, so a member with no remark on a lower product may be only metastable too. Members can also differ in their cell, as each one's coverage shows, and unlike surfaces in their slab's thickness and in how fully they're ended. The methods beyond DFT are single points on r²SCAN+rVV10's structures. The RPA takes the whole slab and PBEsol's orbitals, and rSE adds renormalised single excitations. A CCSD(T)-corrected value is RPA+rSE's on the slab, or failing that r²SCAN+rVV10's, plus CCSD(T)'s difference from it on a capped cluster."], "members": [{"member": "bare α-Al₂O₃(0001)", "note": "0.7 per nm²; Hf bonded to the surface's O at 2.07 Å; the search also met a lower product of a reaction, at -4.51 eV in r²SCAN+rVV10; in r²SCAN+rVV10 its class is unchecked against measurements; in RPA+rSE its class is unchecked against measurements", "RPA+rSE": -4.35, "RPA": -4.03, "r²SCAN+rVV10": -4.37, "rev-vdW-DF2": -3.95, "RPBE-D3": -3.69, "HSE06-D3": -4.61, "ωB97M-V": -4.49}, {"member": "fluorinated α-Al₂O₃(0001), with 15.3 bridging F per nm²", "note": "0.7 per nm²; no bond to the surface; in r²SCAN+rVV10 its class is unchecked against measurements; in RPA+rSE its class is unchecked against measurements", "RPA+rSE": -0.31, "RPA": -0.24, "r²SCAN+rVV10": -0.36, "rev-vdW-DF2": -0.3, "RPBE-D3": -0.39, "HSE06-D3": -0.54, "ωB97M-V": -0.39}, {"member": "hydroxylated α-Al₂O₃(0001), with 15.3 bridging OH per nm²", "note": "0.7 per nm²; Hf bonded to the surface's O at 2.20 Å, hydrogen-bonded; in r²SCAN+rVV10 its class is unchecked against measurements; in RPA+rSE its class is unchecked against measurements", "RPA+rSE": -2.64, "RPA": -2.29, "r²SCAN+rVV10": -2.66, "rev-vdW-DF2": -2.36, "RPBE-D3": -2.19, "HSE06-D3": -2.93, "ωB97M-V": -2.86}], "agreement": {"margin": 0.05, "all methods": {"on_each_member's_sign": {"agree": 3, "disagree": 0}, "on_each_pair's_order": {"agree": 3, "disagree": 0}}, "RPA against RPA+rSE": {"on_each_member's_sign": {"agree": 3, "disagree": 0}, "on_each_pair's_order": {"agree": 3, "disagree": 0}, "mean_difference": 0.247, "mean_absolute_difference_as_percent_of_the_mean_size": 10.1, "mean_absolute_difference_in_changes_between_members_as_percent_of_their_mean_size": 6.9}, "r²SCAN+rVV10 against RPA+rSE": {"on_each_member's_sign": {"agree": 3, "disagree": 0}, "on_each_pair's_order": {"agree": 3, "disagree": 0}, "mean_difference": -0.03, "mean_absolute_difference_as_percent_of_the_mean_size": 1.2, "mean_absolute_difference_in_changes_between_members_as_percent_of_their_mean_size": 0.7}, "rev-vdW-DF2 against RPA+rSE": {"on_each_member's_sign": {"agree": 3, "disagree": 0}, "on_each_pair's_order": {"agree": 3, "disagree": 0}, "mean_difference": 0.23, "mean_absolute_difference_as_percent_of_the_mean_size": 9.5, "mean_absolute_difference_in_changes_between_members_as_percent_of_their_mean_size": 9.7}, "RPBE-D3 against RPA+rSE": {"on_each_member's_sign": {"agree": 3, "disagree": 0}, "on_each_pair's_order": {"agree": 3, "disagree": 0}, "mean_difference": 0.343, "mean_absolute_difference_as_percent_of_the_mean_size": 16.3, "mean_absolute_difference_in_changes_between_members_as_percent_of_their_mean_size": 18.3}, "HSE06-D3 against RPA+rSE": {"on_each_member's_sign": {"agree": 3, "disagree": 0}, "on_each_pair's_order": {"agree": 3, "disagree": 0}, "mean_difference": -0.26, "mean_absolute_difference_as_percent_of_the_mean_size": 10.7, "mean_absolute_difference_in_changes_between_members_as_percent_of_their_mean_size": 1.5}, "ωB97M-V against RPA+rSE": {"on_each_member's_sign": {"agree": 3, "disagree": 0}, "on_each_pair's_order": {"agree": 3, "disagree": 0}, "mean_difference": -0.147, "mean_absolute_difference_as_percent_of_the_mean_size": 6.0, "mean_absolute_difference_in_changes_between_members_as_percent_of_their_mean_size": 3.5}}}]}